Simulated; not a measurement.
{"material": "Pnma Ba₅P₄(010) on Amm2 BaTiO₃(100)", "family": "junctions of semiconductors and insulators", "design": {"substrate": "BaTiO3 Amm2", "film": "Ba5P4", "fit": 1}, "method": "Our DFT code. r²SCAN+rVV10 with PAW at 480 eV and a dipole correction, on two stoichiometric slabs that meet at one interface, in vacuum. A metal's slab is about 12 Å thick, and another's about 18 to 22 Å, or less in the densest crystals. The learned potential PET-MAD, with D3, thins the strained film, relaxes each slab's far face, and searches the placings of a few stored endings. It moves a magnetic metal, and some other magnets, only as a whole, and those thin as a usual metal does. For up to three pairs of endings, DFT then relaxes up to 6 Å on each side of the interface, with the rest of the film rigid, and the same atoms of each slab alone. The values are those of the pair with the highest work of separation less the cost of its two cuts, which is the potential's less what the bare slabs gain in DFT. Band edges are the unstrained bulk crystals' in HSE06, plus spin–orbit shifts from r²SCAN in VASP where an element is as heavy as Cu (in a magnet, only with Se, Br, Te or I). They are lined up by the atoms' potentials in each slab's middle, and followed to the interface along any field there. Where a metal's carriers enter r²SCAN's own bands, they are read just behind the relaxed atoms. The crystals were relaxed once beforehand in VASP's r²SCAN+rVV10, and PET-MAD ranked their faces.", "check_against_measurements": {"summary": "The valence offsets were compared with published measurements on 103 pairs, whatever face was measured, and the conduction offsets on 40, many of them derived from measured gaps. They were 0.91 and 0.93 eV off (root mean square). Half of the valence offsets were within 0.38 eV, but 19 missed by over 1 eV, and the worst by 3.9 eV. Sorted afterwards, those with a face that is said to be made neutral by a partly filled plane, or with a warning of a field, did no better than predicting no change, and those with a gap of over 6 eV were about 1.2 eV off. The work and the dipole are unchecked. About a fifth of the library was added after this comparison: most of its magnets, ordered alloys and semimetals, every crystal of over 24 atoms, and those with Pr, Nd or a noble gas.", "properties": {"valence offset": {"bar": "missed, with a mean error in a change of 0.92 eV, against a bar of 0.35 and 1.76 for predicting no change", "least_change_taken_as_resolved": "0.95 eV"}, "conduction offset": {"bar": "missed, with a mean error in a change of 0.70 eV, against a bar of 0.35 and 1.42 for predicting no change", "least_change_taken_as_resolved": "0.95 eV"}}}, "no_result": "The band edges of bulk Ba₅P₄ couldn't be calculated, so no DFT was run on the interface. The electrons did not reach self-consistency.", "run_times": ["r²SCAN+rVV10 potentials and edges of a bulk crystal in our DFT code, 2 runs (5 to 36 atoms): 17 to 35 s each on 16 vCPUs (Intel Xeon).", "HSE06 band edges of a bulk crystal in our DFT code (5 atoms): 19 s on 16 vCPUs (Intel Xeon).", "HSE06 band edges of a bulk crystal in our DFT code (36 atoms): 22 s on 60 vCPUs (AMD EPYC).", "structure search with the learned potential PET-MAD and D3 (154 atoms): 462 s on 16 vCPUs (AMD EPYC)."]}